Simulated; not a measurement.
{"solid": "ZnBr2", "about": "A crystal that was tested as a rival to conductors in their atomic layer deposition. It may be unstable, or no solid at these temperatures. It was relaxed from a database's structure, with no shaking. No other forms were searched, so this needn't be the lowest or the usual one.", "method": "Plane-wave PAW DFT, with no Hubbard U or spin–orbit coupling. rev-vdW-DF2 made the structures, and the other functionals are single points on those. Each energy had a search for lower electronic states, and is extrapolated to no smearing. optB88-vdW is close kin to rev-vdW-DF2, so their agreement shows little, and RPBE has no dispersion, which leaves layered and molecular crystals strained or unbound. Every functional's thermal terms come from rev-vdW-DF2's harmonic phonons (by phonopy), at a fixed volume, with no electronic, magnetic or configurational entropy. Melting, sublimation and other changes of phase are ignored.", "lab_check": "This sort of solid hasn't been checked against measurements here.", "formation_in_eV_an_atom": {"from": "solid Zn and Br₂ as an ideal gas at 1 bar", "static_energy": {"rev-vdW-DF2": -1.088, "r²SCAN+rVV10": -1.22, "optB88-vdW": -1.153, "RPBE": -0.908}, "agreement_on_that": "The methods agree on the sign, and range over 0.31 eV an atom, or 29% of their mean.", "enthalpy_at_298_K": {"rev-vdW-DF2": -1.075, "r²SCAN+rVV10": -1.207, "optB88-vdW": -1.14, "RPBE": -0.895}, "free_energy_at_200_°C": {"rev-vdW-DF2": -0.824, "r²SCAN+rVV10": -0.957, "optB88-vdW": -0.89, "RPBE": -0.645}, "free_energy_at_300_°C": {"rev-vdW-DF2": -0.773, "r²SCAN+rVV10": -0.906, "optB88-vdW": -0.839, "RPBE": -0.594}, "free_energy_at_400_°C": {"rev-vdW-DF2": -0.723, "r²SCAN+rVV10": -0.856, "optB88-vdW": -0.788, "RPBE": -0.544}}, "in_rev-vdW-DF2": {"space_group": "I4_1/acd (142)", "volume_in_Å³_an_atom": 29.6, "shortest_distances_in_Å": {"Br–Zn": 2.433}, "structure": {"cell": {"a_Å": 13.623, "b_Å": 13.623, "c_Å": 13.623, "alpha": 130.697, "beta": 130.697, "gamma": 72.296}, "fractional_positions": "Zn 0.9379 0.1976 0.5109; Zn 0.4476 0.6879 0.0109; Zn 0.4379 0.9270 0.7403; Zn 0.1770 0.1879 0.2403; Zn 0.5633 0.5524 0.2403; Zn 0.3024 0.5621 0.4891; Zn 0.3121 0.3230 0.7597; Zn 0.0730 0.8133 0.5109; Zn 0.6867 0.4270 0.4891; Zn 0.6770 0.4367 0.9891; Zn 0.8121 0.0524 0.9891; Zn 0.8024 0.3133 0.7403; Zn 0.5730 0.0621 0.2597; Zn 0.0633 0.8230 0.0109; Zn 0.9476 0.9367 0.7597; Zn 0.1867 0.6976 0.2597; Br 0.6250 0.1164 0.9914; Br 0.2412 0.4998 0.2399; Br 0.7498 0.9912 0.7399; Br 0.3797 0.8797 0.5000; Br 0.2599 0.0012 0.7601; Br 0.5088 0.7502 0.2601; Br 0.9988 0.7588 0.2587; Br 0.8797 0.3797 0.5000; Br 0.0002 0.2588 0.7601; Br 0.2498 0.5099 0.7587; Br 0.3703 0.3703 0.0000; Br 0.8664 0.3750 0.9914; Br 0.7599 0.9998 0.2587; Br 0.6250 0.6164 0.4914; Br 0.8703 0.8703 0.0000; Br 0.3836 0.8750 0.0086; Br 0.8836 0.8750 0.5086; Br 0.1250 0.1336 0.5086; Br 0.5002 0.7401 0.7413; Br 0.7412 0.5012 0.7413; Br 0.6297 0.6297 0.0000; Br 0.2512 0.0099 0.2601; Br 0.9901 0.2502 0.2413; Br 0.0088 0.7488 0.7587; Br 0.1297 0.1297 0.0000; Br 0.7512 0.4912 0.2413; Br 0.1250 0.6336 0.0086; Br 0.6203 0.1203 0.5000; Br 0.4901 0.2488 0.7399; Br 0.3664 0.3750 0.4914; Br 0.1203 0.6203 0.5000; Br 0.4988 0.2401 0.2399"}, "phonons": {"atoms_in_the_supercell": 48, "highest_in_cm⁻¹_with_no_LO–TO_splitting": 221, "zero_point_energy_in_eV_an_atom": 0.022, "entropy_at_298_K_in_J/K_a_mole_of_formula_units": 134.5}}, "Kohn–Sham_gap_in_eV_on_the_k-mesh,_which_can_miss_the_band_edges_or_a_crossing": {"rev-vdW-DF2": 2.99, "r²SCAN+rVV10": 3.66, "optB88-vdW": 3.01, "RPBE": 3.32}, "run_times": ["rev-vdW-DF2 relaxation of a crystal (48 atoms): 21 s on 16 vCPUs (AMD EPYC).", "rev-vdW-DF2 single point, with a search for lower electronic states (48 atoms): 27 s on 16 vCPUs (AMD EPYC).", "r²SCAN+rVV10 single point, with a search for lower electronic states (48 atoms): 31 s on 16 vCPUs (AMD EPYC).", "optB88-vdW single point, with a search for lower electronic states (48 atoms): 29 s on 16 vCPUs (AMD EPYC).", "RPBE single point, with a search for lower electronic states (48 atoms): 18 s on 16 vCPUs (AMD EPYC).", "rev-vdW-DF2 forces for phonopy's finite displacements, in the DFT code (48 atoms): 111 s on 16 vCPUs (AMD EPYC)."]}